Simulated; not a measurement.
{"formula": "KP7", "space_group": "Pbcm", "property": "orbital make-up of the electronic states", "method": {"name": "r²SCAN+rVV10, with Löwdin's projections of the states", "program": "our DFT code", "known_error": "In our tests on 61 crystals, our DFT code and VASP agreed within 0.05 eV on a centre and 1 point on a share nine times in ten, but another choice of orbitals often changes a share by 10 to 60% of itself, and typically moves a centre by 0.1 eV, or by 0.3 for an early metal's d and 0.7 for a metal's p."}, "notes": ["Our DFT code projects the states on free atoms' orbitals, made orthogonal by Löwdin's method, and our own script averages over energy, so counts and shares are approximate.", "A shell's centre is the mean energy of the middle 80% of its filled states, over all its element's atoms, and its marks are the means around their 10% and 90% points. Its count includes its share of the bonds, so a formally empty shell has one too.", "Energies are from the valence-band top, and states are counted down to −17 eV. A shell may have gaps between its marks, so its centre is a mean and needn't be a level. Weight in a distant band can pull a mark far out, and the centre too.", "The shares of the highest filled and the lowest empty state are means over any states that are degenerate with them. Those within 0.3 eV can differ, since a flatter band nearby can outweigh that state.", "The rest of the states lies in shells that aren't named, such as most elements' outer s, or in no orbital, as between the atoms. Most metals' empty p shells aren't projected on, so their neighbours' counts and shares take in part of that weight.", "The remaining notes are on the crystal's structure and ground state.", "The gap in r²SCAN+rVV10 is typically 20 to 30% too narrow, by our tests."], "values": {"filled_shells": {"K 3p": {"electrons_per_atom": 6.0, "centre_eV": -14.38, "lower_mark_eV": -14.4, "upper_mark_eV": -14.3}, "P 3p": {"electrons_per_atom": 3.4, "centre_eV": -4.01, "lower_mark_eV": -10.2, "upper_mark_eV": -1.2}}, "shares_within_0.3_eV_of_the_valence_band_top_percent": {"P 3p": 96, "the rest": 4}, "shares_within_0.3_eV_of_the_conduction_band_bottom_percent": {"P 3p": 68, "the rest": 32}, "shares_of_the_highest_filled_state_percent": {"P 3p": 97, "the rest": 3}, "shares_of_the_lowest_empty_state_percent": {"P 3p": 63, "the rest": 37}}, "structure": {"cell": {"a": 8.653, "b": 9.086, "c": 9.662}, "sites": [["K", "4c", 0.2004, 0.25, 0], ["P", "4d", 0.0748, 0.6925, 0.25], ["P", "4d", 0.2425, 0.5195, 0.25], ["P", "4d", 0.4494, 0.6516, 0.25], ["P", "8e", 0.1688, 0.6127, 0.6344], ["P", "8e", 0.4099, 0.6779, 0.5915]], "relaxed_in": "r²SCAN+rVV10", "starting_structure": "a guess, made by putting other elements into another crystal's structure, and relaxing or resizing it with learned potentials"}, "ground_state": {"method": "r²SCAN+rVV10", "program": "our DFT code", "energy_above_hull_meV_per_atom": 13, "magnetic_order": "none"}, "notes_on_the_results": {"notes": ["The highest energy at which K 3p holds most of the states is −14.30 eV, and the next band begins 0.60 eV above that.", "The remaining notes are on the crystal's structure and ground state.", "Another structure of this formula, one built by analogy in space group P1, is large and not calculated here, and lies about 9 meV per atom below the crystal by learned potentials' estimate. The estimate rests on a structure that a learned potential relaxed, and DFT didn't."]}, "run_times": {"this_property": ["Our DFT code, r²SCAN+rVV10 single point with density of states (32 atoms, 3×3×3 k-mesh, 252-point k-mesh for the density of states): 80 s on 16 vCPUs (Intel Xeon)."]}}